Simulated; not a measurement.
{"formula": "Ba2Pt3CuSi4", "space_group": "P-4m2", "property": "Bader charges", "method": {"name": "r²SCAN, with Bader's analysis of the density", "program": "our DFT code", "known_error": "In our tests on over 100 crystals, our DFT code's and VASP's mean charges of an element differed by 0.01 e in the median, and by about 0.3 e at most, in perchlorates, where our DFT code's match a calculation with all the electrons."}, "notes": ["Sites are numbered by element in the order of the structure's list, and are given only where an element's atoms differ by 0.05 e or more.", "A Bader charge is not an oxidation state: in a salt it's usually smaller, and in an alloy it also counts how the atoms share the space.", "Our own script averages the atoms' charges, and gives any maximum of the density on a bond between two like atoms of a non-metal or metalloid to those atoms.", "Electrons between the atoms, as in an electride, count as an atom's unless the density has a maximum there.", "The values leave out spin–orbit coupling."], "values": {"mean_charges_e": {"Ba": 1.26, "Pt": -1.43, "Cu": -0.1, "Si": 0.47}, "charges_of_unlike_sites_e": {"Pt1": -1.25, "Pt2": -1.53, "Si1": 0.76, "Si2": 0.75, "Si3": 0.19}, "mean_basin_volumes_Å3": {"Ba": 22.7, "Pt": 24.7, "Cu": 15.1, "Si": 15.2}}, "structure": {"cell": {"a": 4.394, "c": 10.125}, "sites": [["Ba", "2g", 0, 0.5, 0.2508], ["Pt", "1a", 0, 0, 0], ["Pt", "2g", 0, 0.5, 0.6149], ["Cu", "1b", 0.5, 0.5, 0], ["Si", "1c", 0.5, 0.5, 0.5], ["Si", "1d", 0, 0, 0.5], ["Si", "2g", 0, 0.5, 0.882]], "relaxed_in": "r²SCAN", "starting_structure": "a guess, made by putting other elements into a known structure and scaling its cell"}, "ground_state": {"method": "r²SCAN", "program": "our DFT code", "energy_above_hull_meV_per_atom": 142, "magnetic_order": "none"}, "run_times": {"this_property": ["Our DFT code, r²SCAN single point with Bader charges (10 atoms, 432 k-points): 35 s on 4 vCPUs (AMD EPYC)."]}}